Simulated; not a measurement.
{"formula": "RaCe2EuO6", "space_group": "Pmc2_1", "property": "plasma frequency and Fermi velocity", "method": {"name": "r²SCAN", "program": "The DFT code and BoltzTraP2 26.3.1", "known_error": "In our tests on 28 metals, its plasma frequencies missed the measured ones by 13% in the median and were mostly too high, most of all in the magnets Fe and FeSn, at 1.7 and 2.6 times the measured."}, "notes": ["BoltzTraP2 interpolated the bands from 288 irreducible k-points. The sums over the Fermi surface are at 300 K, without spin–orbit coupling. The plasma frequency is Drude's, unscreened. All electrons are taken to have one mean free path λ, which isn't calculated. Correlations that make electrons heavier are left out.", "r²SCAN puts europium's filled 4f states too high, so the real crystal may be a semiconductor, with no Fermi surface.", "These are the figures of the magnetic order that is given, and can change much with that order.", "Where Ce's 4f states lie at the Fermi level, their correlation can make the real velocity and plasma frequency far lower.", "The remaining notes are on the crystal's structure and ground state.", "Rough estimates, from structures that learned potentials relaxed, put some other structures of this formula higher, and DFT didn't calculate them.", "Nearly all the compounds of Ra from which the hull is built are copies of like elements' compounds, so a missing competing phase is likelier than usual.", "r²SCAN leaves the 4f electron of trivalent Ce at the Fermi level, which can make an insulator a metal. A partly filled 4f shell has several states in r²SCAN, and a calculation can end in one that is up to 0.1 eV per atom above the lowest. r²SCAN can make the volume of a compound of divalent Eu 5% too small.", "The ground state's two gaps alone don't show whether spin–orbit coupling has inverted the bands.", "r²SCAN can choose the wrong magnetic order in a metal."], "caution": "Some of these results are doubtful; see the notes after them.", "structure": {"cell": {"a": 8.827, "b": 6.076, "c": 6.215}, "sites": [["Ra", "2a", 0, 0.2437, 0], ["Ce", "4c", 0.2624, 0.2459, 0.4697], ["Eu", "2b", 0.5, 0.2593, 0.9164], ["O", "2a", 0, 0.3043, 0.4618], ["O", "2b", 0.5, 0.1277, 0.5251], ["O", "4c", 0.2298, 0.0642, 0.7855], ["O", "4c", 0.323, 0.4551, 0.1754]], "relaxed_in": "r²SCAN", "starting_structure": "a guess, made by putting other elements into another crystal's structure, with its cell estimated from like compounds, by learned potentials and a fit to DFT's volumes"}, "values": {"plasma_frequency_eV": 0.12, "rms_fermi_velocity_1e5_m_per_s": 0.1, "resistivity_times_mean_free_path_1e-16_ohm_m2": 340, "lowest_plasma_frequency_eV": 0.08, "highest_plasma_frequency_eV": 0.17, "resistivity_times_mean_free_path_along_best_axis_1e-16_ohm_m2": 183, "resistivity_times_mean_free_path_along_worst_axis_1e-16_ohm_m2": 750, "spin_polarisation_of_current_percent": 100}, "ground_state": {"method": "r²SCAN", "program": "dft", "energy_above_hull_meV_per_atom": 47, "magnetic_order": "ferromagnetic", "kind_of_order_is_decided_in_this_method": false}, "notes_on_the_results": {"notes": ["The plasma frequency is 0.17 eV along c, 0.10 along b and 0.08 along a, with a root mean square of 0.12.", "The resistivity times λ is 183 × 10⁻¹⁶ Ω m² along c, 498 along b and 750 along a, with a harmonic mean of 340.", "The mean plasma frequency is 0.12 eV for the majority spin and 0.00 eV for the minority spin, which add in squares. In these sums the two spins have 0.99 and 0.00 states per eV and atom. With one relaxation time, the current's spin polarisation is 100%, in favour of the majority spin.", "A plasma frequency under 0.2 eV may be mostly the k-mesh's noise.", "The remaining notes are on the crystal's structure and ground state.", "The magnetic order is undecided, since the lowest states are too close to rank with confidence.", "r²SCAN puts europium's filled 4f states too high, which often closes a gap, and then makes its magnetic order unreliable. In that functional the crystal's electrons nearly fill whole bands, so the real one may well be a semiconductor."]}, "run_times": {"this_property": ["r²SCAN single point with band energies, 5 runs (20 atoms, 256 k-points, spin-polarised): from 9.8 min (bands at 123 k-points) to 18 min (bands at 320 k-points) on 16 vCPUs, summing to 71 min.", "BoltzTraP2, band interpolation and Boltzmann transport, 3 runs (20 atoms, 27 bands): from 4 s (50 irreducible k-points) to 5 s (288 irreducible k-points) on 4 vCPUs (Intel Xeon), summing to 14 s.", "Together these used 19 vCPU-hours."]}}